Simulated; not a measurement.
{"title": "Ordered monolayers of R–PO(OH)₂ (R = phenyl) on bare Ag(111)", "method": "Plane-wave PAW DFT in VASP 6.6.1, at 0 K with no vibrations. rev-vdW-DF2 relaxed the structures, and r²SCAN+rVV10, optB88-vdW and BEEF-vdW are single points on those. The three vdW-DFs use VASP's recommended PAW datasets at 500 eV, and r²SCAN+rVV10 harder ones at 600 eV. The single points have real-space projectors, a dipole correction and on a metal a finer mesh of k-points than the relaxations. Smearing is Gaussian, of 0.15 eV on a metal and otherwise 0.03, and energies are extrapolated to none. At each density, rigid molecules with extended chains were packed from random starts, the learned potential PET-MAD-S with D3 relaxed and varied the best of those, and DFT relaxed the lowest few. The free molecule is the lowest of up to four conformers, with its chain extended.", "known_errors": "This kind of calculation missed our marks against measured monolayers, each of which was compared at its measured density, or else at the one with the lowest energy per molecule. For 33 layers the change of work function was off by 0.5 to 0.6 eV (69 to 87%, by the functional), mostly too negative, which is about as poor as guessing one value. Only 8 of those were measured from a clean face, and there rev-vdW-DF2 was off by 0.4 eV (56%). The tilts of 22 were off by 23° (109%), mostly too large. The thicknesses of 13 were off by 18%, and the densities of 18 by 19%, both mostly too small. The energies are unchecked. A second, harder search of 55 random layers found a packing over 0.1 eV lower for 3 of them, by up to 0.3 eV (16%). It moved their changes of work function, which depend strongly on the packing, by about 0.14 eV (12%) on average, and by up to 1.6 eV. Finer k-points moved 16 layers' energies by at most 0.02 eV (0.3% on average). The layer is a perfect crystal with at most three molecules in its cell, on a flat face. So small a cell can space the heads unevenly, which overstates a layer's crowding. A real layer has disordered chains, domains and pinholes, and may rebuild the face, as thiolates do on Cu, Ag and Au by binding adatoms. The search started from the stated form of the head, with acidic protons free to move, so another form may be lower. No barrier to forming the layer, or to its falling apart, was calculated. The energies leave out the entropy that a gas loses on binding, and any solvent, so they don't by themselves say which density forms. ", "face": {"name": "bare Ag(111)", "made": "The slab was cut from the bulk crystal, with 4 atomic layers. The lowest 2 are held at the bulk's places. It keeps the lattice constants of r²SCAN+rVV10, and was relaxed again in each layer's own cell."}, "molecule": {"formula": "C₆H₇O₃P", "smiles": "OP(=O)(O)c1ccccc1", "R": "phenyl"}, "equation": "R–PO(OH)₂ → RPO₃* + H₂", "notation": "* marks what is on the face, and a negative energy is downhill from the clean face and the gas. A tilt is from the face's normal, and the thickness runs from the clean face's highest atom to each molecule's highest, both other than H, and is averaged over the cell's molecules. The change of work function is that of the vacuum level over the face, against that under the slab.", "layers": [{"molecules_per_nm²": 4.63, "area_per_molecule_Å²": 21.6, "molecules_in_the_cell": 2, "k_points": "5×8", "energy_of_the_equation_per_molecule_eV": {"rev-vdW-DF2": 0.05, "r²SCAN+rVV10": -0.34, "optB88-vdW": -0.28, "BEEF-vdW": 0.5}, "energy_per_area_in_rev-vdW-DF2_eV_per_nm²": 0.2, "change_of_work_function_eV": {"rev-vdW-DF2": 0.2, "r²SCAN+rVV10": 0.45, "optB88-vdW": 0.26, "BEEF-vdW": 0.51}, "work_function_of_the_clean_slab_eV": {"rev-vdW-DF2": 4.78, "r²SCAN+rVV10": 4.53, "optB88-vdW": 4.79, "BEEF-vdW": 4.65}, "tilt_of_each_tail_degrees": [8, 9], "thickness_Å": 6.9, "each_molecule's_bonds_to_the_face_Å": ["O–Ag 2.34, O–Ag 2.34, O–Ag 2.38, O–Ag 2.38, O–Ag 2.41, O–Ag 2.46, O–Ag 2.46", "O–Ag 2.34, O–Ag 2.35, O–Ag 2.38, O–Ag 2.38, O–Ag 2.40, O–Ag 2.46, O–Ag 2.47"], "packings_relaxed_with_the_potential": 80, "DFT's_other_packings_above_it_eV_per_molecule": [0.05, 0.05]}, {"molecules_per_nm²": 3.97, "area_per_molecule_Å²": 25.2, "molecules_in_the_cell": 2, "k_points": "4×9", "energy_of_the_equation_per_molecule_eV": {"rev-vdW-DF2": 0.0, "r²SCAN+rVV10": -0.38, "optB88-vdW": -0.29, "BEEF-vdW": 0.4}, "energy_per_area_in_rev-vdW-DF2_eV_per_nm²": 0.0, "change_of_work_function_eV": {"rev-vdW-DF2": 0.24, "r²SCAN+rVV10": 0.46, "optB88-vdW": 0.3, "BEEF-vdW": 0.54}, "work_function_of_the_clean_slab_eV": {"rev-vdW-DF2": 4.8, "r²SCAN+rVV10": 4.55, "optB88-vdW": 4.81, "BEEF-vdW": 4.67}, "tilt_of_each_tail_degrees": [7, 8], "thickness_Å": 6.9, "each_molecule's_bonds_to_the_face_Å": ["O–Ag 2.22, O–Ag 2.28, O–Ag 2.31, O–Ag 2.37, O–Ag 2.50", "O–Ag 2.24, O–Ag 2.31, O–Ag 2.32, O–Ag 2.37, O–Ag 2.41, O–Ag 2.52"], "packings_relaxed_with_the_potential": 80, "DFT's_other_packings_above_it_eV_per_molecule": [0.0, 0.0]}, {"molecules_per_nm²": 3.47, "area_per_molecule_Å²": 28.8, "molecules_in_the_cell": 1, "k_points": "8×8", "energy_of_the_equation_per_molecule_eV": {"rev-vdW-DF2": -0.21, "r²SCAN+rVV10": -0.56, "optB88-vdW": -0.54, "BEEF-vdW": -0.06}, "energy_per_area_in_rev-vdW-DF2_eV_per_nm²": -0.7, "change_of_work_function_eV": {"rev-vdW-DF2": -0.03, "r²SCAN+rVV10": 0.13, "optB88-vdW": 0.02, "BEEF-vdW": 0.26}, "work_function_of_the_clean_slab_eV": {"rev-vdW-DF2": 4.76, "r²SCAN+rVV10": 4.51, "optB88-vdW": 4.77, "BEEF-vdW": 4.63}, "tilt_of_each_tail_degrees": [5], "thickness_Å": 7.1, "each_molecule's_bonds_to_the_face_Å": ["O–Ag 2.26, O–Ag 2.28, O–Ag 2.28, O–Ag 2.41, O–Ag 2.43, O–Ag 2.47"], "packings_relaxed_with_the_potential": 60, "DFT's_other_packings_above_it_eV_per_molecule": [0.0, 0.02]}], "between_the_densities": {"molecules_per_nm²_with_the_lowest_energy_per_molecule": {"rev-vdW-DF2": 3.47, "r²SCAN+rVV10": 3.47, "optB88-vdW": 3.47, "BEEF-vdW": 3.47}, "one_density_is_within_0.05_eV_of_the_lowest_in_every_method": true, "energy_of_each_added_molecule_eV": {"from 3.47 to 3.97 per nm²": {"rev-vdW-DF2": 1.4, "r²SCAN+rVV10": 0.9, "optB88-vdW": 1.5, "BEEF-vdW": 3.7}, "from 3.97 to 4.63 per nm²": {"rev-vdW-DF2": 0.4, "r²SCAN+rVV10": -0.1, "optB88-vdW": -0.2, "BEEF-vdW": 1.1}}, "note": "An added molecule's energy is a small difference between two layers, which magnifies their errors several times."}, "structure_of_one_layer": {"molecules_per_nm²": 3.47, "cell_Å": [[2.883, 4.993, 0.0], [-2.883, 4.993, 0.0], [0.0, 0.0, 36.0]], "atoms_Å": ["Ag -1.44 4.16 1.00 held", "Ag 0.00 3.33 3.35 held", "Ag 1.43 2.48 5.73", "Ag -0.01 6.69 7.97", "Ag 0.00 1.66 1.00 held", "Ag -1.44 5.82 3.35 held", "Ag 0.00 4.99 5.67", "Ag 1.47 4.15 7.98", "Ag 0.00 6.66 1.00 held", "Ag 1.44 5.82 3.35 held", "Ag 2.88 5.02 5.74", "Ag -1.46 4.14 7.99", "Ag 1.44 4.16 1.00 held", "Ag 0.00 8.32 3.35 held", "Ag 1.47 7.49 5.74", "Ag 0.02 1.66 8.82", "O -1.45 5.07 10.07", "P 0.04 4.97 10.53", "O 0.86 6.19 10.00", "O 0.70 3.63 10.06", "C 0.09 5.03 12.32", "C -0.93 5.68 13.03", "C -0.84 5.78 14.42", "C 0.25 5.23 15.10", "C 1.26 4.57 14.39", "C 1.18 4.47 13.00", "H -1.78 6.12 12.49", "H -1.64 6.29 14.97", "H 0.31 5.30 16.19", "H 2.11 4.13 14.91", "H 1.97 3.96 12.44"]}, "run_times": ["rev-vdW-DF2 relaxation of a molecule in VASP, with the learned potential PET-MAD-S choosing the steps, 2 runs (17 atoms): 363 to 450 s each on 32 vCPUs (AMD EPYC, Intel Xeon).", "single points of a molecule in VASP, in rev-vdW-DF2, optB88-vdW, BEEF-vdW (17 atoms): 207 s on 32 vCPUs (Intel Xeon).", "single points of a molecule in VASP, in r²SCAN+rVV10 (17 atoms): 248 s on 32 vCPUs (AMD EPYC).", "rev-vdW-DF2 relaxation of a molecule in VASP, with the learned potential PET-MAD-S choosing the steps (2 atoms): 160 s on 8 vCPUs (AMD EPYC).", "single points of a molecule in VASP, in rev-vdW-DF2, optB88-vdW, BEEF-vdW (2 atoms): 206 s on 8 vCPUs (AMD EPYC).", "single points of a molecule in VASP, in r²SCAN+rVV10 (2 atoms): 183 s on 8 vCPUs (AMD EPYC).", "search over packings with the learned potential PET-MAD-S and D3, 2 runs (54 to 58 atoms): 241 to 247 s each on 32 vCPUs (AMD EPYC).", "rev-vdW-DF2 relaxation in VASP, with the learned potential PET-MAD-S choosing the steps, 6 runs (54 to 58 atoms): 963 to 1,488 s each on 32 vCPUs (AMD EPYC, Intel Xeon).", "rev-vdW-DF2 relaxation in VASP, with the learned potential PET-MAD-S choosing the steps, 9 runs (16 to 31 atoms): 522 to 2,354 s each on 16 vCPUs (AMD EPYC, Intel Xeon).", "single points in VASP, in rev-vdW-DF2, optB88-vdW, BEEF-vdW, 2 runs (54 to 58 atoms): 1,186 to 1,450 s each on 32 vCPUs (AMD EPYC).", "single points in VASP, in r²SCAN+rVV10, 6 runs (16 to 58 atoms): 1,291 to 3,089 s each on 32 vCPUs (AMD EPYC, Intel Xeon).", "single points in VASP, in rev-vdW-DF2, with spin, 2 runs (54 to 58 atoms): 492 to 714 s each on 32 vCPUs (AMD EPYC).", "single points in VASP, in rev-vdW-DF2, optB88-vdW, BEEF-vdW, 4 runs (16 to 31 atoms): 1,217 to 2,158 s each on 16 vCPUs (AMD EPYC, Intel Xeon).", "search over packings with the learned potential PET-MAD-S and D3 (31 atoms): 128 s on 16 vCPUs (Intel Xeon).", "single points in VASP, in rev-vdW-DF2, with spin (31 atoms): 707 s on 16 vCPUs (AMD EPYC)."]}